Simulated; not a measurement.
{"material": "amorphous Ge₂₃Te₄₂.₄Se₃₄.₆", "family": "chalcogenide glasses", "design": {"Ge": 23, "As": 0, "Sb": 0, "Si": 0, "Ga": 0, "chalcogens": {"Te": 55, "Se": 45}}, "nominal_atomic_percent": {"Ge": 23, "Te": 42.35, "Se": 34.65}, "method": "One small cell of this glass, which a learned potential quenched from the melt. r²SCAN-D3 in the DFT code relaxed the atoms without spin, in a cell whose volume the potential had set, and HSE06 was run on the result. A gap lies between a cell's highest filled and lowest empty levels at Γ. The gap without tail states leaves about four orbitals per hundred atoms out of each band. The formation energy is from the elements' crystals, with no correction. The quench is many orders of magnitude faster than any real melt's, and the glass has no hydrogen or pores, so a deposited film may be denser or lighter. This composition may crystallise or unmix when it is really melted. In tests r²SCAN-D3 lowered the potential's resting cells by 20 to 75 meV/atom, so the potential's structures are approximate.", "check_against_measurements": "None of these values has been checked against measurements.", "atoms_in_the_cell": {"Ge": 18, "Se": 27, "Te": 33}, "shows_crystalline_order": false, "formation_energy_ev_per_atom": -0.046, "r2scan_gap_ev": 0.803, "r2scan_gap_without_tail_states_ev": 1.171, "hse06_gap_ev": 1.233, "hse06_gap_without_tail_states_ev": 1.64, "relaxation": {"converged": true, "steps": 11, "energy_change_ev": -1.654, "largest_force_left_ev_per_angstrom": 0.046}, "structure_from_the_learned_potential": {"cubic_cell_side_angstrom": 13.88, "positions_angstrom": {"Ge": [[0.674, 9.675, 9.313], [7.345, 3.436, 1.674], [0.196, 10.636, 7.033], [3.652, 11.36, 6.386], [12.678, 6.082, 1.784], [3.652, 3.206, 8.35], [8.666, 3.176, 5.197], [6.363, 11.155, 4.701], [0.743, 9.5, 1.017], [3.445, 6.582, 6.149], [3.616, 11.668, 9.916], [10.898, 1.95, 11.134], [9.64, 1.468, 7.646], [9.966, 4.788, 13.397], [6.023, 6.133, 13.404], [8.647, 10.513, 1.771], [2.121, 6.33, 0.201], [4.491, 8.781, 1.372]], "Se": [[4.199, 2.573, 6.128], [1.978, 9.868, 5.606], [10.804, 6.831, 0.494], [3.002, 9.382, 9.718], [8.644, 1.534, 11.549], [4.436, 12.541, 4.46], [13.843, 1.118, 2.906], [1.081, 8.16, 12.936], [5.988, 11.608, 10.126], [12.212, 9.269, 6.368], [2.715, 12.638, 11.901], [2.859, 12.908, 8.015], [0.431, 4.727, 0.695], [13.446, 10.746, 11.17], [6.779, 5.753, 1.775], [12.788, 12.783, 10.168], [6.836, 2.517, 3.814], [9.619, 3.038, 1.119], [12.341, 0.248, 12.069], [7.906, 3.071, 7.477], [11.536, 2.193, 8.843], [11.718, 4.025, 11.975], [3.296, 6.889, 2.226], [10.407, 9.878, 3.257], [5.467, 8.45, 13.108], [10.432, 1.542, 5.375], [8.668, 13.337, 8.448]], "Te": [[13.166, 13.053, 6.445], [6.657, 9.112, 2.97], [9.436, 7.475, 7.825], [8.341, 12.839, 4.695], [3.922, 1.584, 2.142], [12.011, 4.476, 3.744], [3.052, 1.277, 11.536], [13.616, 7.226, 9.441], [3.544, 5.786, 8.747], [6.118, 6.2, 5.652], [9.006, 12.699, 12.37], [12.869, 11.35, 0.435], [7.99, 13.049, 1.981], [9.314, 9.945, 13.213], [1.24, 2.409, 8.896], [2.932, 10.845, 1.482], [2.471, 4.119, 5.012], [11.992, 11.867, 3.004], [1.553, 0.96, 0.869], [9.496, 9.639, 9.505], [3.796, 4.949, 12.635], [13.413, 6.993, 6.722], [10.217, 11.489, 7.527], [6.831, 6.59, 8.266], [6.256, 12.488, 12.525], [13.769, 8.09, 3.051], [1.319, 0.075, 4.808], [5.773, 2.02, 0.132], [5.876, 10.181, 7.069], [5.257, 1.925, 9.936], [0.162, 3.564, 6.618], [7.978, 5.476, 11.795], [9.612, 5.534, 4.541]]}}, "structure_relaxed_by_dft": {"cubic_cell_side_angstrom": 13.88, "positions_angstrom": {"Ge": [[0.471, 9.779, 9.169], [7.428, 3.328, 1.673], [13.793, 10.498, 6.834], [3.441, 11.445, 6.236], [12.786, 6.076, 1.748], [3.659, 3.315, 8.567], [8.782, 3.229, 5.172], [6.287, 11.239, 4.774], [0.894, 9.511, 1.001], [3.676, 6.706, 6.157], [3.565, 11.715, 9.759], [10.877, 1.997, 11.061], [9.691, 1.353, 7.532], [9.973, 4.777, 13.397], [6.071, 6.024, 13.423], [8.717, 10.562, 1.569], [2.299, 6.229, 0.321], [4.632, 8.711, 1.493]], "Se": [[4.035, 2.503, 6.325], [1.716, 10.048, 5.371], [10.934, 6.777, 0.425], [2.798, 9.489, 9.671], [8.629, 1.578, 11.294], [4.425, 12.689, 4.461], [0.207, 1.0, 2.996], [1.323, 8.068, 13.039], [5.914, 11.518, 9.87], [11.988, 9.113, 6.222], [2.729, 12.627, 11.802], [2.651, 12.925, 7.925], [0.636, 4.635, 0.918], [12.936, 10.89, 10.742], [6.907, 5.65, 1.739], [12.822, 13.148, 9.965], [6.938, 2.536, 3.846], [9.685, 2.976, 1.071], [12.579, 0.54, 11.993], [8.005, 3.038, 7.419], [11.594, 2.073, 8.751], [11.664, 4.096, 11.898], [3.531, 6.751, 2.312], [10.462, 9.836, 3.03], [5.583, 8.355, 13.243], [10.524, 1.573, 5.277], [8.554, 13.218, 8.066]], "Te": [[12.807, 12.901, 6.475], [6.784, 9.163, 3.052], [9.5, 7.196, 8.464], [8.317, 12.847, 4.669], [3.699, 2.339, 2.021], [12.224, 4.607, 3.837], [2.954, 1.312, 11.632], [13.429, 7.38, 9.595], [3.516, 5.924, 8.726], [6.318, 6.008, 5.92], [8.919, 12.653, 12.18], [13.154, 11.478, 0.326], [8.011, 13.046, 1.938], [9.252, 9.884, 13.027], [1.255, 2.522, 9.215], [3.108, 10.77, 1.615], [2.553, 4.227, 5.266], [12.058, 11.806, 2.835], [1.862, 0.337, 1.201], [9.336, 9.638, 9.639], [3.828, 4.957, 12.544], [13.205, 6.787, 6.912], [10.051, 11.15, 7.333], [6.746, 6.601, 8.6], [6.191, 12.58, 12.254], [13.775, 8.129, 2.963], [1.127, 0.34, 5.319], [5.788, 1.901, 0.221], [5.482, 9.968, 6.921], [5.213, 1.909, 10.148], [0.23, 3.88, 6.92], [7.976, 5.384, 11.803], [9.76, 5.584, 4.635]]}}, "run_times": ["a learned potential's quench at 0.5 K/ps in LAMMPS, 4 melts to a run, 4 runs (399 to 401 atoms): 4,715 to 5,118 s each on 4 vCPUs (AMD EPYC).", "a learned potential's quench of 6 small cells in LAMMPS (78 atoms): 187 s on 4 vCPUs (AMD EPYC).", "r²SCAN-D3 relaxation, 6 runs (78 to 81 atoms): 184 to 963 s each on 16 vCPUs (Intel Xeon).", "r²SCAN-D3 single point, 6 runs (78 to 81 atoms): 12 to 25 s each on 16 vCPUs (AMD EPYC, Intel Xeon).", "HSE06 single point, 6 runs (78 to 81 atoms): 45 to 85 s each on 16 vCPUs (Intel Xeon)."]}